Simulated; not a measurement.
{"formula": "VSe2", "space_group": "R3m", "property": "Bader charges", "method": {"name": "r²SCAN+rVV10, with Bader's analysis of the density", "program": "our DFT code", "known_error": "In our tests on over 100 crystals, our DFT code's and VASP's mean charges of an element differed by 0.01 e in the median, and by about 0.3 e at most, in perchlorates, where our DFT code's match a calculation with all the electrons."}, "notes": ["A Bader charge is not an oxidation state: in a salt it's usually smaller, and in an alloy it also counts how the atoms share the space.", "Our own script averages the atoms' charges, and gives any maximum of the density on a bond between two like atoms of a non-metal or metalloid to those atoms.", "The remaining notes are on the crystal's structure and ground state.", "Without a U, the gap in r²SCAN+rVV10 of a compound with moments on an open d shell can be several times too narrow.", "r²SCAN+rVV10 can choose the wrong magnetic order, or give one to a crystal that really has none."], "caution": "The crystal's structure or ground state is in some doubt; see the notes after the results.", "structure": {"cell": {"a": 3.336, "c": 19.167}, "sites": [["V", "3a", 0, 0, 0], ["Se", "3a", 0, 0, 0.2509], ["Se", "3a", 0, 0, 0.416]], "relaxed_in": "r²SCAN+rVV10", "starting_structure": "a guess, made by putting other elements into another crystal's structure, and relaxing or resizing it with learned potentials"}, "values": {"mean_charges_e": {"V": 1.36, "Se": -0.68}, "mean_basin_volumes_Å3": {"V": 9.9, "Se": 25.8}}, "ground_state": {"method": "r²SCAN+rVV10", "program": "our DFT code", "energy_above_hull_meV_per_atom": 5, "magnetic_order": "antiferromagnetic", "kind_of_order_is_decided_in_this_method": false}, "notes_on_the_results": {"notes": ["The remaining notes are on the crystal's structure and ground state.", "The magnetic order is undecided, since the lowest states are too close to rank with confidence.", "The gap depends on the order: in r²SCAN+rVV10 and on the same k-points, another state, with a net moment of 1.0 μB per formula unit, has a gap that is 0.11 eV narrower."]}, "run_times": {"this_property": ["Our DFT code, r²SCAN+rVV10 single point with Bader charges (6 atoms, 361 k-points, spin-polarised): 42 s on 4 vCPUs (AMD EPYC)."]}}